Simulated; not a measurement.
{"material": "amorphous Ge₃₀Si₁₀S₄₈.₆Se₁₁.₄", "family": "chalcogenide glasses", "design": {"Ge": 30, "As": 0, "Sb": 0, "Si": 10, "Ga": 0, "chalcogens": {"S": 81, "Se": 19}}, "nominal_atomic_percent": {"Ge": 30, "Si": 10, "S": 48.6, "Se": 11.4}, "method": "One small cell of this glass, which a learned potential quenched from the melt. r²SCAN-D3 in the DFT code relaxed the atoms without spin, in a cell whose volume the potential had set, and HSE06 was run on the result. A gap lies between a cell's highest filled and lowest empty levels at Γ. The gap without tail states leaves about four orbitals per hundred atoms out of each band. The formation energy is from the elements' crystals, with no correction. The quench is many orders of magnitude faster than any real melt's, and the glass has no hydrogen or pores, so a deposited film may be denser or lighter. This composition may crystallise or unmix when it is really melted. In tests r²SCAN-D3 lowered the potential's resting cells by 20 to 75 meV/atom, so the potential's structures are approximate.", "check_against_measurements": "None of these values has been checked against measurements.", "atoms_in_the_cell": {"Ge": 24, "S": 39, "Se": 9, "Si": 8}, "shows_crystalline_order": false, "formation_energy_ev_per_atom": -0.339, "r2scan_gap_ev": 0.393, "r2scan_gap_without_tail_states_ev": 2.276, "hse06_gap_ev": 0.7, "hse06_gap_without_tail_states_ev": 2.817, "relaxation": {"converged": true, "steps": 16, "energy_change_ev": -1.133, "largest_force_left_ev_per_angstrom": 0.046}, "structure_from_the_learned_potential": {"cubic_cell_side_angstrom": 12.904, "positions_angstrom": {"Ge": [[6.735, 1.547, 0.5], [9.652, 6.434, 11.71], [6.587, 11.163, 0.489], [7.633, 8.616, 9.103], [4.376, 7.754, 8.7], [11.522, 3.907, 2.722], [0.599, 11.432, 7.92], [11.44, 7.739, 5.354], [3.23, 4.554, 7.939], [3.946, 7.882, 6.159], [12.337, 9.779, 3.349], [6.691, 11.595, 3.95], [5.123, 3.738, 10.109], [6.147, 10.517, 9.6], [1.212, 2.039, 1.353], [0.534, 6.052, 10.484], [12.58, 2.445, 6.791], [12.673, 7.846, 0.277], [11.889, 8.626, 7.69], [10.812, 5.373, 4.715], [1.258, 11.714, 1.649], [8.0, 11.42, 7.029], [1.478, 1.292, 9.657], [10.086, 5.788, 8.226]], "S": [[7.633, 12.598, 1.849], [11.357, 1.811, 8.703], [1.213, 9.35, 7.566], [0.394, 8.296, 11.141], [5.037, 0.307, 4.346], [3.946, 7.579, 12.819], [3.931, 3.11, 5.109], [5.886, 11.686, 7.67], [10.328, 9.355, 4.175], [2.843, 6.282, 9.546], [3.833, 5.163, 2.505], [3.393, 1.451, 1.289], [1.373, 3.358, 12.436], [0.513, 11.614, 3.867], [6.563, 3.13, 2.662], [7.665, 5.606, 12.295], [8.658, 5.479, 3.967], [6.37, 6.755, 9.121], [2.232, 12.887, 7.825], [3.519, 8.697, 2.917], [8.887, 2.375, 0.08], [1.044, 6.385, 1.385], [12.686, 0.447, 0.886], [12.25, 11.546, 9.784], [5.557, 6.371, 5.353], [10.688, 4.086, 6.609], [11.764, 11.956, 6.546], [4.797, 4.171, 12.399], [10.755, 6.785, 0.711], [7.364, 2.758, 5.771], [12.389, 6.428, 8.301], [7.265, 2.795, 10.009], [6.817, 9.057, 1.2], [0.488, 8.047, 4.233], [12.367, 9.947, 1.097], [4.353, 11.143, 0.617], [1.214, 3.436, 8.445], [8.509, 12.44, 5.15], [8.976, 12.456, 8.778]], "Se": [[7.233, 11.876, 11.283], [3.963, 1.456, 10.508], [3.984, 9.701, 10.045], [0.743, 3.01, 3.435], [10.45, 4.449, 10.548], [2.197, 5.963, 5.897], [9.599, 8.454, 10.488], [10.069, 2.085, 3.462], [8.498, 9.072, 6.923]], "Si": [[8.299, 3.397, 3.944], [3.038, 6.988, 1.737], [5.775, 2.251, 4.477], [4.679, 9.122, 1.157], [3.385, 2.617, 12.419], [8.402, 3.774, 11.49], [3.966, 5.209, 4.634], [11.034, 12.671, 8.416]]}}, "structure_relaxed_by_dft": {"cubic_cell_side_angstrom": 12.904, "positions_angstrom": {"Ge": [[6.862, 1.617, 0.643], [9.661, 6.584, 11.714], [6.581, 11.082, 0.42], [7.573, 8.595, 9.147], [4.309, 7.792, 8.671], [11.351, 3.742, 2.524], [0.669, 11.473, 7.856], [11.358, 7.738, 5.133], [3.186, 4.541, 7.914], [3.906, 7.941, 6.026], [12.0, 10.059, 3.337], [6.601, 11.444, 3.841], [5.347, 3.729, 10.046], [6.138, 10.534, 9.656], [1.265, 2.058, 1.069], [0.699, 6.228, 10.541], [12.769, 2.41, 6.993], [12.688, 7.961, 0.333], [12.05, 8.749, 7.622], [10.893, 5.172, 4.734], [1.06, 11.692, 1.43], [7.955, 11.324, 6.98], [1.48, 1.347, 9.856], [10.192, 5.793, 8.271]], "S": [[7.71, 12.402, 1.826], [11.586, 1.636, 8.904], [1.354, 9.4, 7.598], [0.573, 8.46, 11.274], [4.962, 0.168, 4.336], [3.912, 7.435, 12.829], [3.757, 3.05, 5.067], [5.854, 11.62, 7.713], [10.056, 9.197, 4.017], [2.916, 6.197, 9.653], [3.664, 5.088, 2.534], [3.433, 1.432, 1.246], [1.668, 3.553, 12.341], [12.71, 12.095, 3.456], [6.61, 3.054, 2.831], [7.769, 5.625, 12.291], [8.662, 5.432, 4.336], [6.335, 6.783, 9.257], [2.174, 0.109, 7.871], [3.581, 8.667, 2.895], [9.015, 2.4, 0.108], [0.914, 6.509, 1.599], [0.009, 0.493, 0.181], [12.132, 11.228, 9.624], [5.477, 6.25, 5.431], [10.869, 4.097, 6.788], [11.82, 11.995, 6.472], [5.187, 4.007, 12.431], [10.745, 6.886, 0.702], [7.143, 2.636, 5.975], [12.448, 6.652, 8.426], [7.55, 2.918, 9.832], [6.837, 8.943, 1.002], [0.385, 8.505, 4.295], [12.093, 10.029, 1.048], [4.36, 11.085, 0.641], [1.183, 3.515, 8.682], [8.445, 12.221, 5.069], [8.942, 12.542, 8.582]], "Se": [[7.281, 11.913, 11.265], [4.057, 1.468, 10.465], [4.056, 9.66, 10.229], [0.579, 2.726, 3.196], [10.605, 4.61, 10.626], [2.111, 6.042, 5.891], [9.578, 8.58, 10.495], [10.085, 2.116, 3.889], [8.362, 8.975, 6.942]], "Si": [[8.234, 3.354, 4.283], [2.993, 6.951, 1.774], [5.621, 2.122, 4.563], [4.697, 9.034, 1.092], [3.603, 2.621, 12.393], [8.518, 3.765, 11.465], [3.872, 5.158, 4.666], [11.024, 12.571, 8.351]]}}, "run_times": ["a learned potential's quench at 0.5 K/ps in LAMMPS, 4 melts to a run, 4 runs (399 to 401 atoms): 4,947 to 5,458 s each on 4 vCPUs (AMD EPYC, Intel Xeon).", "a learned potential's quench of 6 small cells in LAMMPS (80 atoms): 316 s on 4 vCPUs (AMD EPYC).", "r²SCAN-D3 relaxation, 6 runs (79 to 80 atoms): 81 to 216 s each on 16 vCPUs (AMD EPYC, Intel Xeon).", "r²SCAN-D3 single point, 6 runs (79 to 80 atoms): 7 to 24 s each on 16 vCPUs (AMD EPYC, Intel Xeon).", "HSE06 single point, 6 runs (79 to 80 atoms): 21 to 50 s each on 16 vCPUs (AMD EPYC, Intel Xeon)."]}